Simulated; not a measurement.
{"formula": "Fr2LiAlAs2", "space_group": "Ibam", "property": "effective masses", "method": {"name": "r²SCAN+rVV10 without spin–orbit coupling or phonons, as the bare bands' conductivity masses, averaged over each edge's carriers at 300 K", "program": "The DFT code and BoltzTraP2 26.3.1", "known_error": "In our tests against HSE06 with spin–orbit coupling, r²SCAN's mean masses were 8% off for the electrons of 12 semiconductors and 13% off for the holes of nine, which were mostly too light."}, "notes": ["The layers lie in the ac plane.", "A carrier's mass is the harmonic mean over directions.", "The distance to the next band is the least at one k-point, among the states within 0.1 eV of the edge.", "Spin–orbit coupling on its heavy atoms can change the masses markedly.", "Values are capped at 50 mₑ. A heavier mass is only rough, and the interpolation's noise can make it far too light.", "Coordinates of k are in the reciprocal axes of the conventional cell.", "The remaining notes are on the crystal's structure and ground state.", "Nearly all the compounds of Fr from which the hull is built are copies of like elements' compounds, so a missing competing phase is likelier than usual.", "The gap in r²SCAN+rVV10 is typically 20 to 30% too narrow, by our tests."], "caution": "Some of these results are doubtful; see the notes after them.", "structure": {"cell": {"a": 6.463, "b": 17.416, "c": 6.371}, "sites": [["Fr", "8j", 0.2269, 0.1731, 0], ["Li", "4a", 0, 0, 0.25], ["Al", "4b", 0.5, 0, 0.25], ["As", "8j", 0.2211, 0.4235, 0]], "relaxed_in": "r²SCAN+rVV10", "starting_structure": "a guess, made by putting other elements into another crystal's structure, with its cell estimated from like compounds, by learned potentials and a fit to DFT's volumes"}, "values": {"electron_mass_mₑ": 0.18, "electron_masses_by_direction_mₑ": {"along c": 0.16, "along a": 0.17, "along b": 0.21}, "electron_mass_within_layers_mₑ": 0.16, "electron_density_of_states_mass_mₑ": 0.17, "effective_density_of_conduction_states_at_300_K_per_cm3": 1.8e+18, "conduction_bottom_at": "Γ", "distance_to_the_next_conduction_band_eV": 0.22, "hole_mass_mₑ": 2.3, "hole_masses_by_direction_mₑ": {"along a": 1.1, "along c": 2.4, "along b": "over 50"}, "hole_mass_within_layers_mₑ": 1.6, "hole_density_of_states_mass_mₑ": 5.5, "effective_density_of_valence_states_at_300_K_per_cm3": 3.2e+20, "valence_top_at": "near k = (0.43, 0.11, 0)", "distance_to_the_next_valence_band_eV": 0.26}, "ground_state": {"method": "r²SCAN+rVV10", "program": "dft", "energy_above_hull_meV_per_atom": 0, "magnetic_order": "none"}, "notes_on_the_results": {"notes": ["Holes, whose edge lies at a point near k = (0.43, 0.11, 0): 1.14 mₑ along a, 2.41 along c and 130 along b, with a harmonic mean of 2.31. Within the layers the mass runs from 1.14 mₑ along a to 2.41 along c, with a harmonic mean of 1.55. Their density-of-states mass, with all bands and valleys, is 5.49 mₑ. At the edge's own wavevector, the next band lies 0.49 eV lower. Among the states within 0.1 eV of the edge, that vertical distance falls to about 0.26 eV.", "With spin–orbit coupling the valence top is at Γ, so the holes' masses may differ from these."]}, "run_times": {"this_property": ["r²SCAN+rVV10 single point with band energies, 6 runs (12 atoms, 32 k-points): from 21 s (bands at 32 k-points) to 77 s (bands at 320 k-points) on 16 vCPUs (Intel Xeon), summing to 5.1 min.", "r²SCAN+rVV10 single point with band energies (12 atoms, 32 k-points, bands at 1 k-point): 41 s on 4 vCPUs (Intel Xeon).", "BoltzTraP2, band interpolation and Boltzmann transport (12 atoms, 5 bands, 716 irreducible k-points): 13 s on 4 vCPUs (AMD EPYC).", "Together these used 86 vCPU-minutes."]}}